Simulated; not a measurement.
{"material": "F-43m BeTe(110) on Pbam Ca₂SnO₄(101)", "family": "junctions of semiconductors and insulators", "design": {"substrate": "Ca2SnO4", "film": "BeTe", "fit": 1}, "method": "One abrupt interface between two stoichiometric slabs in vacuum, at 0 K, with the film strained to the substrate. Indices are on the axes of each space group's standard setting. Each crystal was relaxed beforehand in r²SCAN+rVV10 in VASP. The learned potential PET-MAD ranked its faces and endings, and with D3 chose the arrangement, and but for magnetic metals and some other magnets set the film's thinning and inner displacements and each slab's far face, which DFT holds as they are. r²SCAN+rVV10 in our DFT code (PAW, 480 eV, dipole correction) relaxed up to 6 Å on each side of the interface, and the same atoms of each slab alone, for up to three pairs of endings. The values are those of the pair with the highest work of separation less the cost of its two cuts, which is the potential's less what the bare slabs gain in DFT. Band edges are those of the unstrained bulk crystals in HSE06, plus any spin–orbit shift from r²SCAN in VASP, lined up by the atoms' potentials in each slab's middle, and followed to the interface along any field there.", "check_against_measurements": {"summary": "The valence offsets were compared with published measurements on 103 pairs, whatever face was measured, and the conduction offsets on 40, many of them derived from measured gaps. They were 0.91 and 0.93 eV off (root mean square). Half of the valence offsets were within 0.38 eV, but 19 missed by over 1 eV, and the worst by 3.9 eV. Sorted afterwards, those with a face that is said to be made neutral by a partly filled plane, or with a warning of a field, did no better than predicting no change, and those with a gap of over 6 eV were about 1.2 eV off. The work and the dipole are unchecked. About a fifth of the library was added after this comparison: most of its magnets, ordered alloys and semimetals, every crystal of over 24 atoms, and those with Pr, Nd or a noble gas.", "properties": {"valence offset": {"bar": "missed, with a mean error in a change of 0.92 eV, against a bar of 0.35 and 1.76 for predicting no change", "least_change_taken_as_resolved": "0.95 eV"}, "conduction offset": {"bar": "missed, with a mean error in a change of 0.70 eV, against a bar of 0.35 and 1.42 for predicting no change", "least_change_taken_as_resolved": "0.95 eV"}}}, "known_limit": "Our DFT code often warns that a k-mesh, which is shifted off Γ, lacks the crystal's symmetry. For 107 bulk crystals with that warning, the HSE06 gaps were within 0.1 eV of VASP's. Its effect on the slabs is untested.", "warnings": ["Nothing tests how far the two crystals would react in time, or whether this interface could be grown. Other faces, endings or oxygen contents can give very different values."], "caution": "Some of these results are doubtful; see the notes after them.", "substrate": {"formula": "Ca2SnO4", "space_group": "Pbam", "lattice_lengths_A": [5.748, 9.68, 3.268], "face": "(101)", "cells_in_the_ending": 1, "outer_planes_before_relaxing": "O, CaO at 0.5 Å, CaSn at 0.9 Å, O₂ at 1.3 Å (the cut goes through a plane of O₃, and leaves it partly filled, with O)", "on_the_relaxed_bare_face": "each element's outermost atom lies at a depth of 0.0 Å for O, 0.2 Å for Ca and 0.6 Å for Sn", "hse06_gap_eV": 4.47, "r2scan_rvv10_gap_without_spin_orbit_coupling_eV": 3.46, "spin_orbit_coupling_included": true, "bare_ionisation_energy_eV": 6.29, "bare_electron_affinity_eV": 1.82}, "film": {"formula": "BeTe", "space_group": "F-43m", "lattice_lengths_A": [5.645, 5.645, 5.645], "face": "(110)", "cells_in_the_ending": 1, "outer_planes_before_relaxing": "BeTe, BeTe at 2.0 Å", "on_the_relaxed_bare_face": "each element's outermost atom lies at a depth of 0.0 Å for Te and 0.7 Å for Be", "note": "The lattice lengths are the unstrained crystal's, and the bare levels the strained film's.", "hse06_gap_eV": 2.38, "r2scan_rvv10_gap_without_spin_orbit_coupling_eV": 2.3, "spin_orbit_coupling_included": true, "bare_ionisation_energy_eV": 5.28, "bare_electron_affinity_eV": 2.9}, "fit": "3 cells of BeTe(110) on 1 of Ca₂SnO₄(101), with [1-1-2] along [10-1], in 64.0 Å² and 151 atoms; the film is strained by −1.0% and −4.4% in the plane and +1.8% along its normal", "values": {"valence_offset_eV": 2.83, "conduction_offset_eV": 0.74, "work_of_separation_J_per_m2": 1.14, "shortest_distance_across_A": 1.51, "interface_dipole_eV": 1.82, "alignment": "staggered (type II), with the lower conduction edge in Ca₂SnO₄ and the higher valence edge in BeTe"}, "standard_errors": {}, "definitions": {"valence_offset_eV": "The film's valence edge less the substrate's.", "conduction_offset_eV": "The film's conduction edge less the substrate's.", "work_of_separation_J_per_m2": "The energy to part the interface into two relaxed slabs, with the film still strained.", "shortest_distance_across_A": "The shortest distance between an atom of the substrate and one of the film.", "interface_dipole_eV": "How far joining raises the film's levels against the substrate's, from where a common vacuum level puts them."}, "search": ["the learned potential PET-MAD, with D3's dispersion, relaxed 32 placings, and has a work of separation of 1.24 J/m² for this one", "Ca₂SnO₄ ends, before relaxing and in one cell of its face, in O, CaO at 0.5 Å, CaSn at 0.9 Å, O₂ at 1.3 Å (the cut goes through a plane of O₃, and leaves it partly filled, with O)", "BeTe ends, before relaxing and in one cell of its face, in BeTe, BeTe at 2.0 Å"], "other_endings": [], "bonding": "shortest distance across 1.51 Å (Be–O, the film's atom first); contacts within 1.17 times their covalent radii and 0.7 Å of both atoms' shortest: Be–O 3.1 per nm² at 1.51–1.55 Å, Te–Ca 4.7 per nm² at 3.00–3.53 Å, Te–Sn 1.6 per nm² at 3.02 Å", "structure": {"cell_A": [[6.612, 0.0, 0.0], [0.0, 9.68, 0.0], [0.0, 0.0, 51.2]], "symbols": "O O Ca Sn Ca O O O O Ca Sn Ca O O O O Ca Sn Ca O O O O Ca Sn Ca O O O O Ca Sn Ca O O O O Ca Sn Ca O O O O Ca Sn Ca O O O O Ca Sn Ca O O O O Ca Sn Ca O O O O Ca Sn Ca O O O O Ca Sn Ca O O O O Ca Sn Ca O O O O Ca Sn Ca O O Be Te Be Te Be Te Be Te Be Te Be Te Be Te Be Te Be Te Be Te Be Te Be Te Be Te Be Te Be Te Be Te Be Te Be Te Be Te Be Te Be Te Be Te Be Te Be Te Be Te Be Te Be Te Be Te Be Te Be Te", "substrate_atoms": 91, "positions_from_the_learned_potential_A": [[1.82, 4.42, 6.56], [5.6, 3.1, 6.56], [2.65, 6.39, 6.79], [6.51, 4.74, 7.12], [3.4, 2.91, 7.02], [0.43, 6.71, 7.22], [4.24, 0.36, 7.73], [4.54, 5.5, 7.72], [1.66, 1.76, 8.01], [5.3, 7.93, 8.13], [2.44, 0.05, 8.58], [6.0, 1.69, 8.36], [2.93, 7.76, 8.63], [0.11, 4.41, 9.15], [0.43, 9.14, 9.15], [4.08, 3.01, 9.32], [1.09, 6.63, 9.59], [4.74, 4.87, 9.75], [1.83, 3.11, 9.95], [5.44, 6.75, 10.16], [2.65, 0.42, 10.58], [2.83, 5.35, 10.55], [0.0, 1.85, 10.76], [3.62, 7.9, 11.01], [0.64, 9.67, 11.21], [4.36, 1.8, 11.35], [1.34, 7.8, 11.59], [5.1, 4.36, 11.83], [5.33, 9.21, 11.96], [2.47, 2.97, 12.21], [6.11, 6.6, 12.4], [3.15, 4.84, 12.6], [0.2, 3.08, 12.8], [3.84, 6.71, 12.99], [0.98, 0.48, 13.25], [1.21, 5.32, 13.38], [4.97, 1.87, 13.63], [2.0, 7.92, 13.82], [5.65, 0.0, 14.02], [2.7, 1.76, 14.22], [6.34, 7.81, 14.41], [3.48, 4.36, 14.67], [3.71, 9.21, 14.8], [0.86, 2.97, 15.05], [4.5, 6.6, 15.24], [1.54, 4.84, 15.44], [5.2, 3.08, 15.64], [2.22, 6.71, 15.83], [5.98, 0.48, 16.09], [6.21, 5.32, 16.22], [3.35, 1.87, 16.47], [0.38, 7.92, 16.66], [4.04, 0.0, 16.86], [1.08, 1.76, 17.06], [4.72, 7.81, 17.25], [1.87, 4.36, 17.51], [2.1, 9.21, 17.64], [5.85, 2.97, 17.89], [2.88, 6.6, 18.08], [6.54, 4.84, 18.28], [3.58, 3.08, 18.48], [0.61, 6.71, 18.67], [4.36, 0.48, 18.93], [4.6, 5.3, 19.08], [1.75, 1.89, 19.32], [5.34, 7.91, 19.51], [2.44, 0.0, 19.66], [6.08, 1.79, 19.89], [3.07, 7.81, 20.1], [0.28, 4.34, 20.35], [0.43, 9.27, 20.3], [4.27, 2.95, 20.79], [1.27, 6.52, 20.9], [4.96, 4.84, 21.14], [2.01, 3.06, 21.32], [5.6, 6.72, 21.52], [2.65, 0.47, 21.75], [3.04, 5.39, 21.97], [0.17, 1.85, 22.33], [3.65, 7.95, 22.42], [0.65, 9.55, 22.32], [4.41, 1.6, 22.83], [1.4, 7.79, 22.83], [5.36, 4.45, 23.19], [5.44, 9.19, 23.08], [2.77, 3.01, 23.48], [6.24, 6.71, 23.77], [3.41, 4.85, 23.95], [0.69, 2.93, 24.25], [3.86, 6.81, 24.59], [1.5, 4.97, 24.75], [6.05, 8.28, 43.97], [4.04, 7.3, 44.64], [3.11, 8.03, 42.5], [0.85, 7.23, 42.39], [6.39, 8.04, 40.37], [4.15, 7.23, 40.41], [3.1, 8.03, 38.38], [0.85, 7.22, 38.37], [6.4, 8.03, 36.34], [4.16, 7.22, 36.34], [3.1, 8.03, 34.31], [0.85, 7.22, 34.31], [6.4, 8.03, 32.28], [4.16, 7.22, 32.28], [3.11, 8.03, 30.2], [0.88, 7.21, 30.31], [6.39, 8.07, 28.38], [4.18, 7.22, 28.17], [3.24, 7.55, 25.79], [0.85, 7.5, 26.39], [1.64, 1.83, 43.97], [6.24, 0.84, 44.64], [5.31, 1.58, 42.5], [3.06, 0.78, 42.39], [1.98, 1.59, 40.37], [6.35, 0.78, 40.41], [5.3, 1.58, 38.38], [3.06, 0.77, 38.37], [2.0, 1.58, 36.34], [6.36, 0.77, 36.34], [5.3, 1.58, 34.31], [3.06, 0.77, 34.31], [2.0, 1.58, 32.28], [6.36, 0.77, 32.28], [5.28, 1.61, 30.3], [3.05, 0.77, 30.2], [2.04, 1.54, 28.07], [6.35, 0.81, 28.29], [4.86, 1.73, 26.71], [3.0, 0.61, 25.91], [3.84, 5.05, 43.97], [1.84, 4.07, 44.64], [0.91, 4.8, 42.5], [5.26, 4.0, 42.39], [4.19, 4.82, 40.37], [1.95, 4.01, 40.41], [0.89, 4.81, 38.38], [5.26, 4.0, 38.37], [4.2, 4.81, 36.34], [1.96, 4.0, 36.34], [0.89, 4.81, 34.31], [5.26, 4.0, 34.31], [4.2, 4.81, 32.28], [1.96, 4.0, 32.28], [0.9, 4.79, 30.23], [5.26, 4.0, 30.3], [4.16, 4.84, 28.35], [1.93, 3.99, 28.17], [1.03, 5.19, 26.16], [5.17, 4.04, 26.29]], "relaxed_positions_A": [[1.82, 4.42, 6.56], [5.6, 3.1, 6.56], [2.65, 6.39, 6.79], [6.51, 4.74, 7.12], [3.4, 2.91, 7.02], [0.43, 6.71, 7.22], [4.24, 0.36, 7.73], [4.54, 5.5, 7.72], [1.66, 1.76, 8.01], [5.3, 7.93, 8.13], [2.44, 0.05, 8.58], [6.0, 1.69, 8.36], [2.93, 7.76, 8.63], [0.11, 4.41, 9.15], [0.43, 9.14, 9.15], [4.08, 3.01, 9.32], [1.09, 6.63, 9.59], [4.74, 4.87, 9.75], [1.83, 3.11, 9.95], [5.44, 6.75, 10.16], [2.65, 0.42, 10.58], [2.83, 5.35, 10.55], [0.0, 1.85, 10.76], [3.62, 7.9, 11.01], [0.64, 9.67, 11.21], [4.36, 1.8, 11.35], [1.34, 7.8, 11.59], [5.1, 4.36, 11.83], [5.33, 9.21, 11.96], [2.47, 2.97, 12.21], [6.11, 6.6, 12.4], [3.15, 4.84, 12.6], [0.2, 3.08, 12.8], [3.84, 6.71, 12.99], [0.98, 0.48, 13.25], [1.21, 5.32, 13.38], [4.97, 1.87, 13.63], [2.0, 7.92, 13.82], [5.65, 0.0, 14.02], [2.7, 1.76, 14.22], [6.34, 7.81, 14.41], [3.48, 4.36, 14.67], [3.71, 9.21, 14.8], [0.86, 2.97, 15.05], [4.5, 6.6, 15.24], [1.54, 4.84, 15.44], [5.2, 3.08, 15.64], [2.22, 6.71, 15.83], [5.98, 0.48, 16.09], [6.21, 5.32, 16.22], [3.35, 1.87, 16.47], [0.38, 7.92, 16.66], [4.04, 0.0, 16.86], [1.08, 1.76, 17.06], [4.72, 7.81, 17.25], [1.87, 4.36, 17.51], [2.1, 9.21, 17.64], [5.85, 2.97, 17.89], [2.88, 6.6, 18.08], [6.54, 4.84, 18.28], [3.58, 3.08, 18.48], [0.61, 6.71, 18.67], [4.36, 0.48, 18.93], [4.6, 5.3, 19.07], [1.75, 1.89, 19.31], [5.34, 7.9, 19.52], [2.43, 0.0, 19.67], [6.07, 1.8, 19.9], [3.07, 7.81, 20.09], [0.28, 4.34, 20.34], [0.44, 9.27, 20.29], [4.26, 2.96, 20.77], [1.27, 6.53, 20.91], [4.96, 4.84, 21.14], [2.0, 3.06, 21.32], [5.6, 6.71, 21.51], [2.65, 0.47, 21.73], [3.04, 5.39, 21.96], [0.17, 1.85, 22.31], [3.65, 7.93, 22.43], [0.65, 9.56, 22.31], [4.4, 1.62, 22.82], [1.4, 7.8, 22.83], [5.35, 4.45, 23.17], [5.44, 9.2, 23.04], [2.76, 3.01, 23.46], [6.24, 6.71, 23.78], [3.41, 4.85, 23.96], [0.71, 2.92, 24.25], [3.88, 6.81, 24.58], [1.49, 4.97, 24.74], [6.05, 8.29, 44.0], [4.04, 7.3, 44.67], [3.11, 8.04, 42.53], [0.85, 7.24, 42.42], [6.39, 8.05, 40.4], [4.15, 7.24, 40.44], [3.1, 8.04, 38.41], [0.85, 7.23, 38.41], [6.4, 8.04, 36.38], [4.16, 7.23, 36.37], [3.1, 8.04, 34.34], [0.85, 7.23, 34.34], [6.4, 8.04, 32.31], [4.16, 7.23, 32.31], [3.11, 8.03, 30.24], [0.87, 7.21, 30.33], [6.39, 8.06, 28.39], [4.18, 7.22, 28.19], [3.27, 7.55, 25.8], [0.85, 7.5, 26.39], [1.64, 1.83, 44.0], [6.24, 0.85, 44.67], [5.31, 1.58, 42.53], [3.05, 0.78, 42.42], [1.98, 1.6, 40.4], [6.35, 0.79, 40.44], [5.3, 1.59, 38.41], [3.06, 0.78, 38.41], [1.99, 1.59, 36.38], [6.36, 0.78, 36.37], [5.3, 1.59, 34.34], [3.06, 0.78, 34.34], [1.99, 1.59, 32.31], [6.36, 0.78, 32.31], [5.28, 1.61, 30.33], [3.05, 0.78, 30.23], [2.04, 1.54, 28.11], [6.36, 0.8, 28.31], [4.87, 1.73, 26.72], [3.03, 0.6, 25.92], [3.84, 5.06, 44.0], [1.83, 4.08, 44.67], [0.9, 4.81, 42.53], [5.26, 4.01, 42.42], [4.19, 4.82, 40.4], [1.94, 4.01, 40.44], [0.89, 4.81, 38.41], [5.26, 4.0, 38.41], [4.2, 4.81, 36.38], [1.95, 4.0, 36.37], [0.89, 4.81, 34.34], [5.26, 4.0, 34.34], [4.2, 4.81, 32.31], [1.95, 4.0, 32.31], [0.89, 4.79, 30.27], [5.26, 4.01, 30.32], [4.16, 4.85, 28.37], [1.93, 3.99, 28.19], [1.03, 5.19, 26.16], [5.15, 4.04, 26.29]], "largest_force_eV_per_A": 0.038}, "notes_on_the_results": {"warnings": ["Ca₂SnO₄'s bare levels, and so the dipole, are those of its partly filled plane, and may be far from a real surface's. So may the line-up, where the crystals hardly bond."]}, "run_times": ["structure search with the learned potential PET-MAD and D3 (151 atoms): 458 s on 16 vCPUs (AMD EPYC).", "r²SCAN+rVV10 potentials and edges of a bulk crystal in our DFT code, 2 runs (2 to 14 atoms): 4 to 17 s each on 16 vCPUs (AMD EPYC, Intel Xeon).", "HSE06 band edges of a bulk crystal in our DFT code, 2 runs (2 to 14 atoms): 6 to 13 s each on 16 vCPUs (AMD EPYC, Intel Xeon).", "r²SCAN+rVV10 relaxation of a slab in our DFT code, 3 runs (60 to 151 atoms): 30 to 537 s each on 16 vCPUs (AMD EPYC).", "r²SCAN+rVV10 single point of a slab in our DFT code, 3 runs (60 to 151 atoms): 21 to 281 s each on 16 vCPUs (AMD EPYC)."]}